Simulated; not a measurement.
{"title": "Ordered monolayers of R–COOH (R = octadecyl) on bare wurtzite ZnO(10-10)", "method": "Plane-wave PAW DFT in VASP 6.6.1, at 0 K with no vibrations. rev-vdW-DF2 relaxed the structures, and r²SCAN+rVV10, optB88-vdW and BEEF-vdW are single points on those. The three vdW-DFs use VASP's recommended PAW datasets at 500 eV, and r²SCAN+rVV10 harder ones at 600 eV. The single points have real-space projectors, a dipole correction and on a metal a finer mesh of k-points than the relaxations. Smearing is Gaussian, of 0.15 eV on a metal and otherwise 0.03, and energies are extrapolated to none. At each density, rigid molecules with extended chains were packed from random starts, the learned potential PET-MAD-S with D3 relaxed and varied the best of those, and DFT relaxed the lowest few. The free molecule is the lowest of up to four conformers, with its chain extended. A second search on the potential began from the lowest arrangements of the heads and their protons that it had found with ethyl tails.", "known_errors": "This kind of calculation missed our marks against measured monolayers, each of which was compared at its measured density, or else at the one with the lowest energy per molecule. For 33 layers the change of work function was off by 0.5 to 0.6 eV (69 to 87%, by the functional), mostly too negative, which is about as poor as guessing one value. Only 8 of those were measured from a clean face, and there rev-vdW-DF2 was off by 0.4 eV (56%). The tilts of 22 were off by 23° (109%), mostly too large. The thicknesses of 13 were off by 18%, and the densities of 18 by 19%, both mostly too small. The energies are unchecked. A second, harder search of 55 random layers found a packing over 0.1 eV lower for 3 of them, by up to 0.3 eV (16%). It moved their changes of work function, which depend strongly on the packing, by about 0.14 eV (12%) on average, and by up to 1.6 eV. Finer k-points moved 16 layers' energies by at most 0.02 eV (0.3% on average). The layer is a perfect crystal with at most three molecules in its cell, on a flat face. So small a cell can space the heads unevenly, which overstates a layer's crowding. A real layer has disordered chains, domains and pinholes, and may rebuild the face, as thiolates do on Cu, Ag and Au by binding adatoms. The search started from the stated form of the head, with acidic protons free to move, so another form may be lower. No barrier to forming the layer, or to its falling apart, was calculated. The energies leave out the entropy that a gas loses on binding, and any solvent, so they don't by themselves say which density forms. ", "face": {"name": "bare wurtzite ZnO(10-10)", "made": "The slab was cut from the bulk crystal, with 4 bilayers, of which the lowest 2 are held. Its back is bare and relaxed. It keeps the lattice constants of r²SCAN+rVV10, and was relaxed again in each layer's own cell."}, "molecule": {"formula": "C₁₉H₃₈O₂", "smiles": "OC(=O)CCCCCCCCCCCCCCCCCC", "R": "octadecyl"}, "equation": "R–COOH → RCOO* + H*", "notation": "* marks what is on the face, and a negative energy is downhill from the clean face and the gas. The H* is on one of the face's anions. A tilt is from the face's normal, and the thickness runs from the clean face's highest atom to each molecule's highest, both other than H, and is averaged over the cell's molecules. The change of work function is that of the vacuum level over the face, against that under the slab. It leaves out band bending.", "layers": [{"molecules_per_nm²": 4.47, "area_per_molecule_Å²": 22.3, "molecules_in_the_cell": 3, "k_points": "2×2", "energy_of_the_equation_per_molecule_eV": {"rev-vdW-DF2": -3.41, "r²SCAN+rVV10": -3.57, "optB88-vdW": -4.15, "BEEF-vdW": -3.03}, "energy_per_area_in_rev-vdW-DF2_eV_per_nm²": -15.3, "change_of_work_function_eV": {"rev-vdW-DF2": -0.6, "r²SCAN+rVV10": -0.52, "optB88-vdW": -0.59, "BEEF-vdW": -0.44}, "tilt_of_each_tail_degrees": [37, 38, 38], "thickness_Å": 20.9, "gauche_bonds_within_the_cell's_tails": 0, "each_molecule's_bonds_to_the_face_Å": ["O–Zn 1.96", "O–Zn 1.95, O–Zn 1.99", "O–Zn 1.93"], "packings_relaxed_with_the_potential": 477, "DFT's_other_packings_above_it_eV_per_molecule": [0.01, 0.03]}, {"molecules_per_nm²": 3.98, "area_per_molecule_Å²": 25.1, "molecules_in_the_cell": 2, "k_points": "2×3", "energy_of_the_equation_per_molecule_eV": {"rev-vdW-DF2": -3.51, "r²SCAN+rVV10": -3.69, "optB88-vdW": -4.25, "BEEF-vdW": -3.09}, "energy_per_area_in_rev-vdW-DF2_eV_per_nm²": -14.0, "change_of_work_function_eV": {"rev-vdW-DF2": -0.66, "r²SCAN+rVV10": -0.59, "optB88-vdW": -0.66, "BEEF-vdW": -0.53}, "tilt_of_each_tail_degrees": [46, 47], "thickness_Å": 18.8, "gauche_bonds_within_the_cell's_tails": 0, "each_molecule's_bonds_to_the_face_Å": ["O–Zn 1.94", "O–Zn 1.96, O–Zn 2.02"], "packings_relaxed_with_the_potential": 480, "DFT's_other_packings_above_it_eV_per_molecule": [0.06, 0.06]}, {"molecules_per_nm²": 2.98, "area_per_molecule_Å²": 33.5, "molecules_in_the_cell": 1, "k_points": "3×3", "energy_of_the_equation_per_molecule_eV": {"rev-vdW-DF2": -3.67, "r²SCAN+rVV10": -3.9, "optB88-vdW": -4.41, "BEEF-vdW": -3.27}, "energy_per_area_in_rev-vdW-DF2_eV_per_nm²": -11.0, "change_of_work_function_eV": {"rev-vdW-DF2": -0.77, "r²SCAN+rVV10": -0.72, "optB88-vdW": -0.77, "BEEF-vdW": -0.68}, "tilt_of_each_tail_degrees": [57], "thickness_Å": 14.5, "gauche_bonds_within_the_cell's_tails": 0, "each_molecule's_bonds_to_the_face_Å": ["O–Zn 1.98, O–Zn 2.05"], "packings_relaxed_with_the_potential": 239, "DFT's_other_packings_above_it_eV_per_molecule": [0.02, 0.02]}], "between_the_densities": {"molecules_per_nm²_with_the_lowest_energy_per_molecule": {"rev-vdW-DF2": 2.98, "r²SCAN+rVV10": 2.98, "optB88-vdW": 2.98, "BEEF-vdW": 2.98}, "one_density_is_within_0.05_eV_of_the_lowest_in_every_method": true, "energy_of_each_added_molecule_eV": {"from 2.98 to 3.98 per nm²": {"rev-vdW-DF2": -3.0, "r²SCAN+rVV10": -3.1, "optB88-vdW": -3.8, "BEEF-vdW": -2.6}, "from 3.98 to 4.47 per nm²": {"rev-vdW-DF2": -2.6, "r²SCAN+rVV10": -2.6, "optB88-vdW": -3.3, "BEEF-vdW": -2.6}}, "note": "An added molecule's energy is a small difference between two layers, which magnifies their errors several times."}, "structure_of_one_layer": {"molecules_per_nm²": 4.47, "cell_Å": [[-6.451, 5.196, 0.0], [-6.451, -5.196, 0.0], [0.0, 0.0, 54.0]], "atoms_Å": ["Zn -1.62 0.16 1.34 held", "O -8.07 1.97 1.00 held", "Zn -9.68 2.58 1.82 held", "O -3.23 -0.66 1.96 held", "Zn -3.23 -0.02 3.88 held", "O -9.67 1.94 3.77 held", "Zn -8.06 2.56 4.68 held", "O -1.61 -0.67 4.76 held", "Zn -1.61 -0.06 6.66", "O -8.05 1.95 6.62", "Zn -9.68 2.54 7.61", "O -3.24 -0.68 7.59", "Zn -3.15 -0.06 9.47", "O -9.69 1.92 9.52", "Zn -8.08 2.61 10.55", "O -1.63 -0.68 10.41", "Zn -11.30 0.16 1.34 held", "O -4.84 1.97 1.00 held", "Zn -6.45 2.58 1.82 held", "O -6.46 4.54 1.96 held", "Zn -6.45 5.18 3.88 held", "O -6.45 1.94 3.77 held", "Zn -4.84 2.56 4.68 held", "O -11.29 -0.67 4.76 held", "Zn -11.29 -0.03 6.65", "O -4.87 1.95 6.59", "Zn -6.45 2.55 7.63", "O -6.43 4.54 7.61", "Zn -6.51 5.11 9.53", "O -6.44 1.93 9.55", "Zn -4.78 2.47 10.46", "O -11.28 -0.73 10.44", "Zn -8.07 0.16 1.34 held", "O -8.07 -3.22 1.00 held", "Zn -3.23 2.58 1.82 held", "O -9.68 -0.66 1.96 held", "Zn -9.68 -0.02 3.88 held", "O -3.22 1.94 3.77 held", "Zn -8.06 -2.64 4.68 held", "O -8.06 -0.67 4.76 held", "Zn -8.06 -0.03 6.64", "O -8.05 -3.27 6.58", "Zn -3.23 2.55 7.51", "O -9.67 -0.65 7.61", "Zn -9.67 -0.04 9.49", "O -3.24 1.92 9.37", "Zn -8.09 -2.76 10.42", "O -8.06 -0.75 10.40", "Zn -4.84 0.16 1.34 held", "O -4.84 -3.22 1.00 held", "Zn -6.45 -2.62 1.82 held", "O -6.46 -0.66 1.96 held", "Zn -6.45 -0.02 3.88 held", "O -6.45 -3.26 3.77 held", "Zn -4.84 -2.64 4.68 held", "O -4.84 -0.67 4.76 held", "Zn -4.84 -0.03 6.64", "O -4.83 -3.25 6.60", "Zn -6.44 -2.68 7.59", "O -6.45 -0.68 7.60", "Zn -6.47 -0.03 9.45", "O -6.43 -3.27 9.49", "Zn -4.83 -2.76 10.53", "O -4.85 -0.70 10.44", "O -7.37 -0.01 12.68", "C -7.55 1.18 13.09", "O -8.16 2.10 12.44", "C -6.92 1.57 14.41", "C -7.63 2.62 15.26", "C -6.69 3.14 16.35", "C -7.31 4.12 17.34", "C -6.27 4.63 18.34", "C -6.82 5.59 19.40", "C -5.74 6.08 20.36", "C -6.26 7.02 21.44", "C -5.16 7.52 22.38", "C -5.67 8.46 23.47", "C -4.57 8.96 24.40", "C -5.07 9.91 25.49", "C -3.96 10.41 26.42", "C -4.46 11.35 27.51", "C -3.35 11.85 28.43", "C -3.83 12.79 29.53", "C -2.71 13.27 30.45", "C -3.20 14.19 31.57", "H -5.93 1.98 14.10", "H -6.71 0.65 14.99", "H -8.54 2.18 15.71", "H -7.97 3.45 14.61", "H -5.82 3.61 15.85", "H -6.28 2.28 16.91", "H -7.74 4.98 16.79", "H -8.15 3.64 17.88", "H -5.45 5.12 17.79", "H -5.81 3.76 18.85", "H -7.63 5.09 19.97", "H -7.29 6.46 18.90", "H -5.26 5.20 20.84", "H -4.94 6.58 19.79", "H -6.75 7.89 20.96", "H -7.05 6.52 22.03", "H -4.67 6.65 22.86", "H -4.38 8.03 21.79", "H -6.45 7.95 24.06", "H -6.17 9.33 22.99", "H -4.07 8.10 24.87", "H -3.79 9.48 23.80", "H -5.85 9.40 26.09", "H -5.57 10.78 25.02", "H -3.46 9.54 26.89", "H -3.19 10.92 25.82", "H -5.24 10.84 28.11", "H -4.97 12.22 27.04", "H -2.84 10.98 28.89", "H -2.58 12.37 27.82", "H -4.34 13.66 29.08", "H -4.61 12.27 30.14", "H -2.20 12.39 30.89", "H -1.95 13.80 29.84", "H -2.37 14.54 32.20", "H -3.92 13.67 32.22", "H -3.71 15.08 31.16", "O -2.04 1.95 12.26", "C -3.16 1.71 12.82", "O -4.31 1.69 12.23", "C -3.11 1.52 14.31", "C -2.86 2.90 14.94", "C -2.76 2.89 16.46", "C -2.39 4.27 17.00", "C -2.29 4.35 18.52", "C -1.90 5.74 19.01", "C -1.76 5.84 20.53", "C -1.36 7.23 21.01", "C -1.19 7.32 22.53", "C -0.77 8.70 23.02", "C -0.59 8.78 24.53", "C -0.17 10.16 25.03", "C 0.02 10.22 26.55", "C 0.43 11.60 27.06", "C 0.62 11.65 28.58", "C 1.00 13.03 29.10", "C 1.20 13.08 30.61", "C 1.53 14.48 31.13", "H -2.28 0.84 14.56", "H -4.05 1.07 14.68", "H -3.67 3.59 14.62", "H -1.93 3.32 14.50", "H -1.99 2.16 16.77", "H -3.71 2.55 16.90", "H -1.43 4.59 16.55", "H -3.15 5.01 16.65", "H -1.54 3.61 18.87", "H -3.25 4.05 18.98", "H -2.66 6.47 18.66", "H -0.94 6.05 18.53", "H -2.71 5.55 21.00", "H -1.00 5.10 20.87", "H -0.41 7.54 20.52", "H -2.12 7.97 20.68", "H -2.13 7.02 23.02", "H -0.43 6.58 22.85", "H -1.54 9.45 22.71", "H 0.17 9.01 22.52", "H -1.53 8.47 25.03", "H 0.17 8.03 24.84", "H -0.93 10.90 24.73", "H 0.77 10.46 24.53", "H -0.92 9.91 27.05", "H 0.78 9.47 26.85", "H -0.34 12.34 26.76", "H 1.36 11.91 26.56", "H -0.32 11.32 29.07", "H 1.39 10.91 28.87", "H 1.93 13.37 28.60", "H 0.22 13.76 28.81", "H 0.29 12.70 31.11", "H 2.01 12.38 30.90", "H 1.70 14.49 32.22", "H 0.70 15.18 30.91", "H 2.43 14.88 30.64", "O -5.08 -2.89 12.44", "C -5.08 -3.93 13.20", "O -4.91 -5.12 12.82", "C -5.30 -3.69 14.69", "C -5.09 -2.27 15.18", "C -5.11 -2.20 16.71", "C -4.78 -0.81 17.27", "C -4.68 -0.78 18.80", "C -4.30 0.60 19.34", "C -4.15 0.65 20.87", "C -3.74 2.03 21.38", "C -3.56 2.09 22.90", "C -3.15 3.48 23.40", "C -2.96 3.55 24.91", "C -2.55 4.93 25.41", "C -2.36 5.00 26.93", "C -1.96 6.39 27.43", "C -1.77 6.44 28.95", "C -1.37 7.82 29.47", "C -1.17 7.86 30.99", "C -0.78 9.25 31.50", "H -4.64 -4.40 15.22", "H -6.34 -4.03 14.90", "H -5.86 -1.60 14.75", "H -4.12 -1.89 14.81", "H -4.37 -2.92 17.11", "H -6.09 -2.53 17.10", "H -3.82 -0.47 16.84", "H -5.55 -0.09 16.94", "H -3.92 -1.52 19.13", "H -5.64 -1.10 19.25", "H -5.06 1.34 19.03", "H -3.35 0.93 18.88", "H -5.09 0.33 21.34", "H -3.38 -0.10 21.18", "H -2.80 2.34 20.89", "H -4.50 2.77 21.07", "H -4.50 1.78 23.40", "H -2.80 1.35 23.21", "H -3.92 4.22 23.09", "H -2.21 3.78 22.90", "H -3.90 3.24 25.42", "H -2.19 2.81 25.22", "H -3.31 5.67 25.11", "H -1.61 5.24 24.91", "H -3.29 4.68 27.43", "H -1.58 4.27 27.23", "H -2.73 7.12 27.13", "H -1.02 6.70 26.93", "H -2.70 6.11 29.45", "H -0.99 5.70 29.24", "H -0.44 8.15 28.97", "H -2.15 8.56 29.18", "H -2.09 7.53 31.49", "H -0.39 7.13 31.27", "H -0.63 9.26 32.59", "H -1.56 9.99 31.26", "H 0.16 9.60 31.02", "H -7.88 -0.40 11.40", "H -11.30 -0.35 11.43", "H -4.86 -0.35 11.36"]}, "run_times": ["rev-vdW-DF2 relaxation of a molecule in VASP, with the learned potential PET-MAD-S choosing the steps, 2 runs (59 atoms): 527 to 528 s each on 32 vCPUs (AMD EPYC).", "single points of a molecule in VASP, in rev-vdW-DF2, optB88-vdW, BEEF-vdW (59 atoms): 360 s on 32 vCPUs (Intel Xeon).", "single points of a molecule in VASP, in r²SCAN+rVV10 (59 atoms): 431 s on 32 vCPUs (AMD EPYC).", "search over packings with the learned potential PET-MAD-S and D3, 12 runs (70 to 241 atoms): 571 to 5,305 s each on 32 vCPUs (AMD EPYC, Intel Xeon).", "rev-vdW-DF2 relaxation in VASP, with the learned potential PET-MAD-S choosing the steps, 12 runs (64 to 241 atoms): 552 to 5,817 s each on 32 vCPUs (AMD EPYC, Intel Xeon).", "single points in VASP, in rev-vdW-DF2, optB88-vdW, BEEF-vdW, 4 runs (64 to 241 atoms): 836 to 3,029 s each on 32 vCPUs (AMD EPYC, Intel Xeon).", "single points in VASP, in r²SCAN+rVV10, 6 runs (32 to 241 atoms): 960 to 2,922 s each on 32 vCPUs (AMD EPYC, Intel Xeon).", "single points in VASP, in rev-vdW-DF2, with spin, 3 runs (91 to 241 atoms): 1,082 to 1,757 s each on 32 vCPUs (AMD EPYC).", "rev-vdW-DF2 relaxation in VASP, with the learned potential PET-MAD-S choosing the steps, 6 runs (32 to 48 atoms): 457 to 1,078 s each on 16 vCPUs (AMD EPYC).", "single points in VASP, in rev-vdW-DF2, optB88-vdW, BEEF-vdW, 2 runs (32 to 48 atoms): 888 to 1,935 s each on 16 vCPUs (AMD EPYC, Intel Xeon).", "search over packings with the learned potential PET-MAD-S and D3, 6 runs (43 to 91 atoms): 172 to 683 s each on 16 vCPUs (AMD EPYC, Intel Xeon)."]}